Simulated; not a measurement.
{"series": "Adsorption of Zr(NMe2)4 on hydroxylated HfO₂", "what_changes": "its form and face", "about": "These values are gathered from the members' own records, and the series may have further members that aren't given here. A pair of members is compared in the methods that have both. The methods disagree on it if two put it in opposite orders, each by more than any stated margin, and it's otherwise too close to tell if one is within that margin. Signs are counted likewise. A percentage is null where the mean size is within the margin. Agreement between methods doesn't show that they're right.", "quantities": [{"quantity": "adsorption energy, in eV", "methods_and_checks": ["Plane-wave PAW DFT, with one adsorbate in a periodic slab's cell. A learned potential proposed the poses, r²SCAN+rVV10 relaxed the best, and the other functionals took its lowest structure, which they relaxed again on metals and left as it was elsewhere, so another form may be lower in them. Each value is for the lowest structure found in which the adsorbate stays whole, counted from the clean slab and the free adsorbate, and is negative for binding. A member that reacted in every start, or in effect in its lowest structure, is missing. Reactions weren't searched for and no barrier was calculated, so a member with no remark on a lower product may be only metastable too. Members can also differ in their cell, as each one's coverage shows, and unlike surfaces in their slab's thickness and in how fully they're ended."], "members": [{"member": "hydroxylated monoclinic HfO₂(-111), with 2.3 terminal OH and 2.3 bridging OH per nm²", "note": "0.8 per nm²; Zr bonded to the surface's O at 2.17 Å, hydrogen-bonded; the search also met a lower product of a reaction, at -4.16 eV in r²SCAN+rVV10; its class is unchecked against measurements", "r²SCAN+rVV10": -3.22, "rev-vdW-DF2": -2.51, "RPBE-D3": -2.45, "HSE06-D3": -3.23, "ωB97M-V": -3.41}, {"member": "hydroxylated monoclinic HfO₂(001), with 7.6 bridging OH per nm²", "note": "0.9 per nm²; Zr bonded to the surface's O at 2.19 Å; the search also met a lower product of a reaction, at -3.03 eV in r²SCAN+rVV10; its class is unchecked against measurements", "r²SCAN+rVV10": -2.46, "rev-vdW-DF2": -1.8, "RPBE-D3": -1.7, "HSE06-D3": -2.54, "ωB97M-V": -2.76}, {"member": "amorphous HfO₂ with 6.7 OH per nm²", "note": "0.8 per nm²; Zr bonded to the surface's O at 2.17 Å, hydrogen-bonded, with 1 Hf–O bond of the slab opened; the search also met a lower product of a reaction, at -2.98 eV in r²SCAN+rVV10; its class is unchecked against measurements", "r²SCAN+rVV10": -2.2, "rev-vdW-DF2": -1.86, "RPBE-D3": -1.86, "HSE06-D3": -2.2, "ωB97M-V": -2.25}], "agreement": {"margin": 0.05, "all methods": {"on_each_member's_sign": {"agree": 3, "disagree": 0}, "on_each_pair's_order": {"agree": 2, "disagree": 1}}, "rev-vdW-DF2 against r²SCAN+rVV10": {"on_each_member's_sign": {"agree": 3, "disagree": 0}, "on_each_pair's_order": {"agree": 2, "disagree": 1}, "mean_difference": 0.57, "mean_absolute_difference_as_percent_of_the_mean_size": 21.7, "mean_absolute_difference_in_changes_between_members_as_percent_of_their_mean_size": 36.3}, "RPBE-D3 against r²SCAN+rVV10": {"on_each_member's_sign": {"agree": 3, "disagree": 0}, "on_each_pair's_order": {"agree": 2, "disagree": 1}, "mean_difference": 0.623, "mean_absolute_difference_as_percent_of_the_mean_size": 23.7, "mean_absolute_difference_in_changes_between_members_as_percent_of_their_mean_size": 42.2}, "HSE06-D3 against r²SCAN+rVV10": {"on_each_member's_sign": {"agree": 3, "disagree": 0}, "on_each_pair's_order": {"agree": 3, "disagree": 0}, "mean_difference": -0.03, "mean_absolute_difference_as_percent_of_the_mean_size": 1.1, "mean_absolute_difference_in_changes_between_members_as_percent_of_their_mean_size": 7.8}, "ωB97M-V against r²SCAN+rVV10": {"on_each_member's_sign": {"agree": 3, "disagree": 0}, "on_each_pair's_order": {"agree": 3, "disagree": 0}, "mean_difference": -0.18, "mean_absolute_difference_as_percent_of_the_mean_size": 6.9, "mean_absolute_difference_in_changes_between_members_as_percent_of_their_mean_size": 24.5}}}]}